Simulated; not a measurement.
{"material": "Cmcm TiSi₂(010) on F-43m ZnTe(110)", "family": "metals on semiconductors and insulators", "design": {"substrate": "ZnTe", "film": "TiSi2 Cmcm", "fit": 1}, "method": "One abrupt interface between two stoichiometric slabs in vacuum, at 0 K, with the film strained to the substrate. Indices are on the axes of each space group's standard setting. Each crystal was relaxed beforehand in r²SCAN+rVV10 in VASP. The learned potential PET-MAD ranked its faces and endings, and with D3 chose the arrangement, and but for magnetic metals and some other magnets set the film's thinning and inner displacements and each slab's far face, which DFT holds as they are. r²SCAN+rVV10 in our DFT code (PAW, 480 eV, dipole correction) relaxed up to 6 Å on each side of the interface, and the same atoms of each slab alone, for up to three pairs of endings. The values are those of the pair with the highest work of separation less the cost of its two cuts, which is the potential's less what the bare slabs gain in DFT. Band edges are those of the unstrained bulk crystals in HSE06, plus any spin–orbit shift from r²SCAN in VASP, lined up by the atoms' potentials in each slab's middle, and followed to the interface along any field there.", "check_against_measurements": {"summary": "The barriers were compared with published measurements on 249 pairs, whatever face was measured and with a pair's two barriers related by its measured gap, and were 0.45 eV off for electrons and 0.53 for holes (root mean square), with the largest misses on wide gaps. Their differences between two substrates under one metal beat predicting none, though for electrons only narrowly without the gaps of over 5 eV, but those between two metals on one substrate didn't: they were 0.44 eV off against 0.38, though 70% of those measured at 0.2 eV or more had the right sign. The works were compared with those of 62 pairs, mostly from liquid drops on ceramics or glass and then raised by 28% (the median by which the solid metals' calculated surface energies exceed their liquids' measured surface tensions), and were 0.76 J/m² too high on average, most of all on nitrides, SiC and diamond, and their differences were worse than predicting none (1.04 against 0.54 J/m²). The dipole is unchecked. Where two metals' barriers were calculated to differ by 0.65 eV or more, the measured difference was typically a third of that, so a ranking of metals is the calculation's, and may not hold in real contacts. The 25 electron barriers that were calculated at 0.6 eV or less, with 1.5 eV or more for holes, were 0.5 eV too low on average. About a fifth of the library was added after this comparison: most of its magnets, ordered alloys and semimetals, every crystal of over 24 atoms, and those with Pr, Nd or a noble gas. Eleven electron barriers with those metals, seven of them Cr's, were then 0.77 eV off, or 0.43 without Cr on BN, which was 2.2 eV too low. Three more were stopped unfinished.", "properties": {"electron barrier": {"bar": "missed, with an error in a change of substrate of 0.63 eV, against a bar of 0.40 and 1.31 for predicting no change", "least_change_taken_as_resolved": "0.65 eV"}, "hole barrier": {"bar": "missed, with an error in a change of substrate of 0.80 eV, against a bar of 0.40 and 1.71 for predicting no change", "least_change_taken_as_resolved": "0.8 eV"}}, "failed": {"a barrier's change between two metals on one substrate": "an error of 0.44 eV, against a bar of 0.40 and 0.38 for predicting no change", "work of separation": "an error in a change of 1.04 J/m², against a bar of 0.45 and 0.54 for predicting no change"}}, "known_limit": "Against measurements of liquid metals on crystals with a gap, this method's works of separation did worse than predicting no change. They are those of ideal, clean faces, and can be many times the measured ones, above all on diamond, SiC and nitrides. Our DFT code often warns that a k-mesh, which is shifted off Γ, lacks the crystal's symmetry. For 107 bulk crystals with that warning, the HSE06 gaps were within 0.1 eV of VASP's. Its effect on the slabs is untested.", "warnings": ["Nothing tests how far the two crystals would react in time, or whether this interface could be grown. Other faces, endings or oxygen contents can give very different values."], "substrate": {"formula": "ZnTe", "space_group": "F-43m", "lattice_lengths_A": [6.085, 6.085, 6.085], "face": "(110)", "cells_in_the_ending": 1, "outer_planes_before_relaxing": "ZnTe, ZnTe at 2.2 Å", "on_the_relaxed_bare_face": "each element's outermost atom lies at a depth of 0.0 Å for Te and 0.7 Å for Zn", "hse06_gap_eV": 2.03, "r2scan_rvv10_gap_without_spin_orbit_coupling_eV": 1.83, "spin_orbit_coupling_included": true, "bare_ionisation_energy_eV": 5.37, "bare_electron_affinity_eV": 3.34}, "film": {"formula": "TiSi2", "space_group": "Cmcm", "lattice_lengths_A": [3.522, 13.501, 3.563], "face": "(010)", "cells_in_the_ending": 1, "outer_planes_before_relaxing": "Ti, Si at 0.6 Å, Si at 2.2 Å, Ti at 2.8 Å", "on_the_relaxed_bare_face": "each element's outermost atom lies at a depth of 0.0 Å for Ti and 0.2 Å for Si", "note": "The lattice lengths are the unstrained crystal's, and the bare levels the strained film's.", "bare_work_function_eV": 3.61}, "fit": "6 cells of TiSi₂(010) on 3 of ZnTe(110), with [001] along [1-1-2], in 78.6 Å² and 126 atoms; the film is strained by +4.6% and −0.3% in the plane and −0.8% along its normal", "values": {"electron_barrier_eV": 1.29, "hole_barrier_eV": 0.75, "work_of_separation_J_per_m2": 1.23, "shortest_distance_across_A": 2.61, "interface_dipole_eV": -1.02}, "standard_errors": {}, "definitions": {"electron_barrier_eV": "The substrate's conduction edge less the Fermi level.", "hole_barrier_eV": "The Fermi level less the substrate's valence edge.", "work_of_separation_J_per_m2": "The energy to part the interface into two relaxed slabs, with the film still strained.", "shortest_distance_across_A": "The shortest distance between an atom of the substrate and one of the film.", "interface_dipole_eV": "How far joining raises the film's levels against the substrate's, from where a common vacuum level puts them."}, "search": ["the learned potential PET-MAD, with D3's dispersion, relaxed 30 placings of 3 pairs of endings, and has a work of separation of 1.35 J/m² for this one", "ZnTe ends, before relaxing and in one cell of its face, in ZnTe, ZnTe at 2.2 Å", "TiSi₂ ends, before relaxing and in one cell of its face, in Ti, Si at 0.6 Å, Si at 2.2 Å, Ti at 2.8 Å"], "other_endings": ["in the same DFT with TiSi₂ ending in Si, Ti at 0.6 Å, Si₂ at 2.6 Å, which ranks 0.48 J/m² behind: electron barrier 1.01 eV, hole barrier 1.02 eV, dipole −0.11 eV and work of separation 0.65 J/m², with a bare work function of 4.24 eV for TiSi₂ and Si–Zn nearest across (its joined cell's furthest atom, of Zn, moved 0.82 Å)", "in the same DFT with TiSi₂ ending in Si₂, Ti at 2.0 Å, Si at 2.6 Å, which ranks 0.50 J/m² behind: electron barrier 1.10 eV, hole barrier 0.93 eV, dipole +0.84 eV and work of separation 0.73 J/m², with a bare work function of 5.28 eV for TiSi₂ and Si–Zn nearest across (its joined cell's furthest atom, of Zn, moved 0.65 Å)"], "bonding": "shortest distance across 2.61 Å (Si–Zn, the film's atom first); contacts within 1.17 times their covalent radii and 0.7 Å of both atoms' shortest: Si–Zn 1.3 per nm² at 2.61 Å, Ti–Zn 7.6 per nm² at 2.66–3.16 Å, Ti–Te 7.6 per nm² at 2.73–2.99 Å", "structure": {"cell_A": [[4.303, 6.085, 0.0], [-8.606, 6.085, 0.0], [0.0, 0.0, 44.8]], "symbols": "Zn Te Zn Te Zn Te Zn Te Zn Te Zn Te Zn Te Zn Te Zn Te Zn Te Zn Te Zn Te Zn Te Zn Te Zn Te Zn Te Zn Te Zn Te Zn Te Zn Te Zn Te Zn Te Zn Te Zn Te Zn Te Zn Te Zn Te Si Si Ti Si Si Ti Si Si Ti Si Si Ti Si Si Ti Si Si Ti Si Si Ti Si Si Ti Si Si Ti Si Si Ti Si Si Ti Si Si Ti Si Si Ti Si Si Ti Si Si Ti Si Si Ti Si Si Ti Si Si Ti Si Si Ti Si Si Ti Si Si Ti Si Si Ti Si Si Ti Si Si Ti", "substrate_atoms": 54, "positions_from_the_learned_potential_A": [[-4.31, 5.62, 7.66], [-2.15, 10.49, 6.93], [-2.15, 9.14, 9.19], [-4.31, 7.61, 9.3], [-4.3, 12.16, 11.44], [-2.15, 10.63, 11.4], [-2.15, 9.13, 13.57], [-4.3, 7.61, 13.57], [-4.3, 6.09, 15.72], [-2.15, 10.65, 15.72], [-2.15, 9.13, 17.87], [-4.3, 7.61, 17.87], [-4.25, 6.18, 20.07], [-6.37, 4.63, 19.99], [-2.03, 9.34, 22.22], [-4.2, 7.82, 22.18], [-3.7, 6.9, 24.64], [-5.88, 5.04, 24.29], [-4.31, 11.7, 7.66], [2.15, 4.4, 6.93], [2.15, 3.06, 9.19], [-0.0, 1.53, 9.3], [0.0, 6.07, 11.44], [2.15, 4.55, 11.4], [-6.45, 9.13, 13.57], [-0.0, 1.52, 13.57], [0.0, 0.0, 15.72], [2.15, 4.56, 15.72], [2.15, 3.04, 17.87], [-0.0, 1.52, 17.87], [-4.28, 12.1, 19.95], [2.13, 4.59, 19.99], [2.12, 3.05, 22.11], [0.06, 1.45, 22.07], [-0.27, 0.55, 24.55], [2.35, 4.53, 24.29], [-0.01, 5.62, 7.66], [-2.15, 4.4, 6.93], [-2.15, 3.06, 9.19], [-0.0, 7.61, 9.3], [-4.3, 6.07, 11.44], [-2.15, 4.55, 11.4], [-2.15, 3.04, 13.57], [0.0, 7.61, 13.57], [-0.0, 6.09, 15.72], [-2.15, 4.56, 15.72], [-2.15, 3.04, 17.87], [-0.0, 7.61, 17.87], [-0.07, 6.05, 19.99], [-2.2, 4.51, 20.05], [-2.22, 2.73, 21.97], [-0.14, 7.46, 22.21], [-1.08, 6.32, 24.48], [-2.1, 3.72, 24.38], [-0.97, 8.87, 37.87], [-5.63, 5.32, 37.84], [-2.41, 9.88, 35.85], [-4.2, 4.3, 35.34], [-3.84, 10.9, 33.78], [-5.63, 5.32, 33.17], [-2.41, 9.88, 31.23], [-4.2, 4.3, 31.17], [-0.97, 8.88, 29.24], [-5.64, 5.3, 28.55], [-2.43, 9.85, 27.02], [-7.05, 6.3, 26.57], [-3.12, 5.82, 37.87], [-3.48, 8.36, 37.84], [-4.56, 6.84, 35.85], [-2.05, 7.35, 35.34], [-5.99, 7.85, 33.78], [-3.48, 8.36, 33.17], [-4.56, 6.84, 31.24], [-2.05, 7.35, 31.17], [-3.14, 5.82, 29.25], [-3.5, 8.37, 28.64], [-4.57, 6.88, 27.08], [-4.94, 9.4, 26.54], [-3.84, 10.9, 37.87], [0.11, 1.26, 37.84], [3.33, 5.82, 35.85], [-7.07, 6.33, 35.34], [1.9, 6.84, 33.78], [0.1, 1.26, 33.17], [3.33, 5.83, 31.24], [-7.07, 6.33, 31.18], [-3.85, 10.89, 29.25], [0.12, 1.26, 28.62], [3.34, 5.84, 27.07], [-1.33, 2.29, 26.59], [-5.99, 7.85, 37.87], [2.26, 4.3, 37.84], [1.18, 2.78, 35.85], [-4.92, 9.38, 35.34], [-0.25, 3.8, 33.78], [2.25, 4.3, 33.17], [1.18, 2.78, 31.23], [-4.92, 9.37, 31.17], [-6.0, 7.84, 29.25], [2.24, 4.28, 28.56], [1.18, 2.74, 26.97], [0.83, 5.28, 26.56], [1.9, 6.84, 37.87], [-2.76, 3.29, 37.84], [0.46, 7.85, 35.85], [-1.33, 2.28, 35.34], [-0.97, 8.87, 33.78], [-2.77, 3.29, 33.17], [0.47, 7.86, 31.23], [-1.33, 2.28, 31.17], [1.91, 6.84, 29.25], [-2.79, 3.26, 28.54], [0.45, 7.83, 26.8], [-4.16, 4.32, 26.44], [-0.26, 3.8, 37.87], [-0.61, 6.33, 37.84], [-1.69, 4.81, 35.85], [0.82, 5.32, 35.34], [-3.12, 5.82, 33.78], [-0.61, 6.33, 33.17], [-1.69, 4.81, 31.23], [0.82, 5.32, 31.17], [-0.26, 3.8, 29.25], [-0.57, 6.37, 28.63], [-1.67, 4.85, 27.16], [-2.05, 7.34, 26.68]], "relaxed_positions_A": [[-4.31, 5.62, 7.66], [-2.15, 10.49, 6.93], [-2.15, 9.14, 9.19], [-4.31, 7.61, 9.3], [-4.3, 12.16, 11.44], [-2.15, 10.63, 11.4], [-2.15, 9.13, 13.57], [-4.3, 7.61, 13.57], [-4.3, 6.09, 15.72], [-2.15, 10.65, 15.72], [-2.15, 9.13, 17.87], [-4.3, 7.61, 17.87], [-4.23, 6.19, 20.08], [-6.35, 4.63, 19.98], [-1.98, 9.33, 22.19], [-4.17, 7.86, 22.16], [-3.7, 6.89, 24.59], [-5.87, 5.08, 24.24], [-4.31, 11.7, 7.66], [2.15, 4.4, 6.93], [2.15, 3.06, 9.19], [-0.0, 1.53, 9.3], [0.0, 6.07, 11.44], [2.15, 4.55, 11.4], [-6.45, 9.13, 13.57], [0.0, 1.52, 13.57], [0.0, 0.0, 15.72], [2.15, 4.56, 15.72], [2.15, 3.04, 17.87], [0.0, 1.52, 17.87], [-4.26, 12.09, 19.94], [2.13, 4.59, 19.99], [2.13, 3.07, 22.12], [0.09, 1.43, 22.05], [-0.23, 0.5, 24.51], [2.32, 4.54, 24.3], [-0.01, 5.62, 7.66], [-2.15, 4.4, 6.93], [-2.15, 3.06, 9.19], [-0.0, 7.61, 9.3], [-4.3, 6.07, 11.44], [-2.15, 4.55, 11.4], [-2.15, 3.04, 13.57], [0.0, 7.61, 13.57], [0.0, 6.09, 15.72], [-2.15, 4.56, 15.72], [-2.15, 3.04, 17.87], [0.0, 7.61, 17.87], [-0.08, 6.05, 19.99], [-2.2, 4.5, 20.05], [-2.21, 2.68, 21.95], [-0.14, 7.42, 22.22], [-1.08, 6.2, 24.51], [-2.09, 3.63, 24.38], [-0.99, 8.87, 37.9], [-5.65, 5.32, 37.88], [-2.42, 9.88, 35.89], [-4.22, 4.3, 35.37], [-3.86, 10.9, 33.81], [-5.65, 5.32, 33.2], [-2.43, 9.88, 31.27], [-4.22, 4.31, 31.21], [-0.99, 8.88, 29.27], [-5.65, 5.31, 28.58], [-2.42, 9.86, 27.05], [-7.08, 6.32, 26.59], [-3.14, 5.83, 37.9], [-3.49, 8.36, 37.88], [-4.57, 6.84, 35.89], [-2.07, 7.35, 35.37], [-6.01, 7.85, 33.81], [-3.5, 8.36, 33.2], [-4.57, 6.84, 31.27], [-2.06, 7.35, 31.23], [-3.15, 5.82, 29.27], [-3.52, 8.37, 28.66], [-4.59, 6.9, 27.04], [-4.93, 9.42, 26.57], [-3.86, 10.9, 37.9], [0.09, 1.26, 37.88], [3.31, 5.82, 35.89], [-7.09, 6.33, 35.37], [1.88, 6.84, 33.81], [0.09, 1.26, 33.2], [3.32, 5.83, 31.27], [-7.08, 6.33, 31.21], [-3.86, 10.89, 29.28], [0.1, 1.25, 28.65], [3.34, 5.84, 27.08], [-1.33, 2.27, 26.62], [-6.01, 7.85, 37.9], [2.24, 4.3, 37.88], [1.16, 2.78, 35.89], [-4.93, 9.38, 35.37], [-0.27, 3.8, 33.81], [2.24, 4.3, 33.2], [1.16, 2.78, 31.27], [-4.93, 9.38, 31.22], [-6.01, 7.85, 29.27], [2.24, 4.31, 28.61], [1.18, 2.75, 27.07], [0.82, 5.34, 26.57], [1.88, 6.84, 37.9], [-2.78, 3.29, 37.88], [0.45, 7.85, 35.89], [-1.35, 2.28, 35.37], [-0.99, 8.87, 33.81], [-2.78, 3.29, 33.2], [0.45, 7.86, 31.27], [-1.35, 2.28, 31.22], [1.89, 6.85, 29.28], [-2.8, 3.29, 28.61], [0.45, 7.86, 27.01], [-4.16, 4.35, 26.41], [-0.27, 3.8, 37.9], [-0.63, 6.33, 37.88], [-1.71, 4.81, 35.89], [0.8, 5.32, 35.37], [-3.14, 5.83, 33.81], [-0.63, 6.33, 33.2], [-1.71, 4.81, 31.27], [0.81, 5.32, 31.22], [-0.27, 3.8, 29.27], [-0.6, 6.37, 28.68], [-1.68, 4.85, 27.15], [-2.06, 7.34, 26.7]], "largest_force_eV_per_A": 0.061}, "run_times": ["structure search with the learned potential PET-MAD and D3 (126 atoms): 180 s on 16 vCPUs (AMD EPYC).", "r²SCAN+rVV10 potentials and edges of a bulk crystal in our DFT code (2 atoms): 4 s on 16 vCPUs (AMD EPYC).", "HSE06 band edges of a bulk crystal in our DFT code (2 atoms): 26 s on 16 vCPUs (Intel Xeon).", "r²SCAN+rVV10 relaxation of a slab in our DFT code, 7 runs (54 to 126 atoms): 31 to 353 s each on 16 vCPUs (Intel Xeon).", "r²SCAN+rVV10 single point of a slab in our DFT code, 7 runs (54 to 126 atoms): 31 to 274 s each on 16 vCPUs (AMD EPYC, Intel Xeon)."]}